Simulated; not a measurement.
{"series": "Selective deposition: ZrCp(NMe₂)₃ [(cyclopentadienyl)tris(dimethylamido)zirconium] on a layer of each inhibitor on bare W(110)", "what_changes": "the inhibitor", "about": "These values are gathered from the members' own records, and the series may have further members that aren't given here. A pair of members is compared in the methods that have both. The methods disagree on it if two put it in opposite orders, each by more than any stated margin, and it's otherwise too close to tell if one is within that margin. Signs are counted likewise. A percentage is null where the mean size is within the margin. Agreement between methods doesn't show that they're right.", "quantities": [{"quantity": "the whole precursor's adsorption energy on the full layer, in eV", "methods_and_checks": ["Plane-wave PAW DFT on slabs in the DFT code. Learned potentials proposed the structures, r²SCAN+rVV10 converged them, and any other method is a single point on those. Energies have no zero-point terms. Each member has the fastest of its searched reactions, by transition-state theory at 250 °C and 10 Pa, so the sort can change along the series. A product can fall back until its by-product leaves, or until a further step uses it up, which is assumed to take a second. An H atom that splits off an arriving molecule on a metal is assumed not to return. The layer is one packing in a small periodic cell, on an ideal slab, and a missing molecule repeats in every cell. A real layer has a range of gaps, and boundaries and dirt, and can spread aside to make room. A co-reactant can also change it, as by hydrolysing a silane's remaining ligands. So these numbers don't say whether a real film grows. No barrier in a layer has been checked against a measurement. Forty cases on layers were searched again, from another seed and with twice the effort. In r²SCAN+rVV10, 76 bound states moved by 0.06 eV on average (5% of the binding), and three were lower by 0.2 to 0.9 eV. 126 reactions' tops moved by 0.15 eV (13% of their mean distance from the gas's level): 12 were lower by 0.2 to 1.3 eV, and 14 higher by 0.2 to 1.0. So the fastest rate at 250 °C moved over a hundredfold on 17 of 75 faces. Both searches share their potentials and their rules for sites, and can miss the same path. These are calculated steps on ideal slabs, and no forecast of whether or where a film grows, even where the methods agree. A rule that we built on such steps called 22 of 50 published cases of selective deposition rightly (44%), where always saying “no selectivity” gets 25."], "members": [{"member": "SiMe₃(NMe₂) [(dimethylamino)trimethylsilane]", "r²SCAN+rVV10": -0.77, "rev-vdW-DF2": -0.67, "optB88-vdW": -0.99}, {"member": "aniline", "r²SCAN+rVV10": -1.03, "rev-vdW-DF2": -0.89, "optB88-vdW": -1.19}]}, {"quantity": "the energy of the fastest reaction's top on the full layer, from the reactants, in eV", "methods_and_checks": ["Plane-wave PAW DFT on slabs in the DFT code. Learned potentials proposed the structures, r²SCAN+rVV10 converged them, and any other method is a single point on those. Energies have no zero-point terms. Each member has the fastest of its searched reactions, by transition-state theory at 250 °C and 10 Pa, so the sort can change along the series. A product can fall back until its by-product leaves, or until a further step uses it up, which is assumed to take a second. An H atom that splits off an arriving molecule on a metal is assumed not to return. The layer is one packing in a small periodic cell, on an ideal slab, and a missing molecule repeats in every cell. A real layer has a range of gaps, and boundaries and dirt, and can spread aside to make room. A co-reactant can also change it, as by hydrolysing a silane's remaining ligands. So these numbers don't say whether a real film grows. No barrier in a layer has been checked against a measurement. Forty cases on layers were searched again, from another seed and with twice the effort. In r²SCAN+rVV10, 76 bound states moved by 0.06 eV on average (5% of the binding), and three were lower by 0.2 to 0.9 eV. 126 reactions' tops moved by 0.15 eV (13% of their mean distance from the gas's level): 12 were lower by 0.2 to 1.3 eV, and 14 higher by 0.2 to 1.0. So the fastest rate at 250 °C moved over a hundredfold on 17 of 75 faces. Both searches share their potentials and their rules for sites, and can miss the same path. These are calculated steps on ideal slabs, and no forecast of whether or where a film grows, even where the methods agree. A rule that we built on such steps called 22 of 50 published cases of selective deposition rightly (44%), where always saying “no selectivity” gets 25."], "members": [{"member": "SiMe₃(NMe₂) [(dimethylamino)trimethylsilane]", "note": "ZrCp(NMe₂)₃ → C₁₁H₂₂N₃Zr* + H*, by C–H scission. Its product has a ZrC₁₁H₂₂N₃ with no bond to the face or the layer. Whether that would stay wasn't calculated.", "r²SCAN+rVV10": 0.72, "rev-vdW-DF2": 0.96, "optB88-vdW": 0.71}, {"member": "aniline", "note": "ZrCp(NMe₂)₃ → C₁₁H₂₂N₃Zr* + H*, by C–H scission. Somewhere on its path inhibitors have moved across the face, with no barrier calculated for that.", "r²SCAN+rVV10": -0.02, "rev-vdW-DF2": 0.25, "optB88-vdW": 0.06}]}, {"quantity": "the whole precursor's adsorption energy on the layer with one molecule missing, in eV", "methods_and_checks": ["Plane-wave PAW DFT on slabs in the DFT code. Learned potentials proposed the structures, r²SCAN+rVV10 converged them, and any other method is a single point on those. Energies have no zero-point terms. Each member has the fastest of its searched reactions, by transition-state theory at 250 °C and 10 Pa, so the sort can change along the series. A product can fall back until its by-product leaves, or until a further step uses it up, which is assumed to take a second. An H atom that splits off an arriving molecule on a metal is assumed not to return. The layer is one packing in a small periodic cell, on an ideal slab, and a missing molecule repeats in every cell. A real layer has a range of gaps, and boundaries and dirt, and can spread aside to make room. A co-reactant can also change it, as by hydrolysing a silane's remaining ligands. So these numbers don't say whether a real film grows. No barrier in a layer has been checked against a measurement. Forty cases on layers were searched again, from another seed and with twice the effort. In r²SCAN+rVV10, 76 bound states moved by 0.06 eV on average (5% of the binding), and three were lower by 0.2 to 0.9 eV. 126 reactions' tops moved by 0.15 eV (13% of their mean distance from the gas's level): 12 were lower by 0.2 to 1.3 eV, and 14 higher by 0.2 to 1.0. So the fastest rate at 250 °C moved over a hundredfold on 17 of 75 faces. Both searches share their potentials and their rules for sites, and can miss the same path. These are calculated steps on ideal slabs, and no forecast of whether or where a film grows, even where the methods agree. A rule that we built on such steps called 22 of 50 published cases of selective deposition rightly (44%), where always saying “no selectivity” gets 25."], "members": [{"member": "SiMe₃(NMe₂) [(dimethylamino)trimethylsilane]", "r²SCAN+rVV10": -2.16, "rev-vdW-DF2": -1.78, "optB88-vdW": -1.79}, {"member": "aniline", "r²SCAN+rVV10": -1.77, "rev-vdW-DF2": -1.45, "optB88-vdW": -1.43}]}, {"quantity": "the energy of the fastest reaction's top on the layer with one molecule missing, from the reactants, in eV", "methods_and_checks": ["Plane-wave PAW DFT on slabs in the DFT code. Learned potentials proposed the structures, r²SCAN+rVV10 converged them, and any other method is a single point on those. Energies have no zero-point terms. Each member has the fastest of its searched reactions, by transition-state theory at 250 °C and 10 Pa, so the sort can change along the series. A product can fall back until its by-product leaves, or until a further step uses it up, which is assumed to take a second. An H atom that splits off an arriving molecule on a metal is assumed not to return. The layer is one packing in a small periodic cell, on an ideal slab, and a missing molecule repeats in every cell. A real layer has a range of gaps, and boundaries and dirt, and can spread aside to make room. A co-reactant can also change it, as by hydrolysing a silane's remaining ligands. So these numbers don't say whether a real film grows. No barrier in a layer has been checked against a measurement. Forty cases on layers were searched again, from another seed and with twice the effort. In r²SCAN+rVV10, 76 bound states moved by 0.06 eV on average (5% of the binding), and three were lower by 0.2 to 0.9 eV. 126 reactions' tops moved by 0.15 eV (13% of their mean distance from the gas's level): 12 were lower by 0.2 to 1.3 eV, and 14 higher by 0.2 to 1.0. So the fastest rate at 250 °C moved over a hundredfold on 17 of 75 faces. Both searches share their potentials and their rules for sites, and can miss the same path. These are calculated steps on ideal slabs, and no forecast of whether or where a film grows, even where the methods agree. A rule that we built on such steps called 22 of 50 published cases of selective deposition rightly (44%), where always saying “no selectivity” gets 25."], "members": [{"member": "SiMe₃(NMe₂) [(dimethylamino)trimethylsilane]", "note": "ZrCp(NMe₂)₃ → C₁₁H₂₂N₃Zr* + H*, by C–H scission.", "r²SCAN+rVV10": -1.86, "rev-vdW-DF2": -1.35, "optB88-vdW": -1.33}, {"member": "aniline", "note": "ZrCp(NMe₂)₃ → C₁₁H₂₂N₃Zr* + H*, by C–H scission.", "r²SCAN+rVV10": -0.96, "rev-vdW-DF2": -0.67, "optB88-vdW": -0.66}]}]}